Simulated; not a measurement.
{"series": "Wet etching of Ge(OH)₃–OGe(OH)₃ by F⁻", "what_changes": "the number of explicit waters", "about": "These values are gathered from the members' own records, and the series may have further members that aren't given here. A pair of members is compared in the methods that have both. The methods disagree on it if two put it in opposite orders, each by more than any stated margin, and it's otherwise too close to tell if one is within that margin. Signs are counted likewise. A percentage is null where the mean size is within the margin. Agreement between methods doesn't show that they're right.", "quantities": [{"quantity": "the free-energy barrier at 25 °C, in kJ/mol, as the largest rise from the separate reactants, their complex or an intermediate", "methods_and_checks": ["Each cluster is a free molecule, whose name gives the bond that breaks after a dash, or as atoms 1 and 2 of its SMILES, and one step's rate isn't a film's etch rate. The functionals' values are def2-TZVPD single points by PySCF 2.15.1, in SMD water unless another continuum is named, on B3LYP-D4's structures, which a learned potential proposed, and with B3LYP-D4's vibrations. Any CCSD(T) is Psi4 1.11's DLPNO, with MP2's correction to the basis limit and ωB97M-V's solvation. The separate reactants are the cluster alone, and the etchant with its waters, each at 1 mol/L but for water, which is pure. Every method's barrier is along the path whose top is the lowest found by ωB97M-V, though it may start from a minimum beside that path, and every method's highest free energy is on that same path, which needn't be the lowest by the other methods. These calculations missed their check against measurements. ωB97M-V's barriers are 13 kJ/mol (17%) off on average for molecules in water, and order 49 of 53 clearly different pairs rightly, but its differences are about as far off as the measured ones are large. Against films' etch rates it's 27 kJ/mol (30%) off for Si, Ge and their compounds, and 44 (54%) too low for metals' oxides. It orders only 24 of 35 clear pairs of films rightly, and wrongly makes nitride faster than silica in dilute HF, and Ge slower than Si in H₂O₂.", {"for": ["no further water molecules", "1 further water molecule"], "about": "The continuum alone hydrates a small ion too weakly, so with few waters the separate reactants lie too high, by tens of kJ/mol where there are none, and the levels above them are too low. The barrier can still be much higher, with so little water to carry a proton or hydrate the group that leaves."}], "members": [{"member": "no further water molecules", "note": "Associative. Its record lists a doubt.", "ωB97M-V": 62.7, "PBE0-D3(BJ)": 54.6, "r²SCAN-D4": 58.6, "LC-ωPBE-D3(BJ)": 62.2, "ωB97M-V in C-PCM": 63.3}, {"member": "1 further water molecule", "note": "Associative.", "ωB97M-V": 61.1, "PBE0-D3(BJ)": 54.2, "r²SCAN-D4": 56.0, "LC-ωPBE-D3(BJ)": 60.5, "ωB97M-V in C-PCM": 62.6}, {"member": "2 further water molecules", "note": "Associative.", "ωB97M-V": 57.6, "PBE0-D3(BJ)": 53.0, "r²SCAN-D4": 52.6, "LC-ωPBE-D3(BJ)": 57.4, "ωB97M-V in C-PCM": 58.2}, {"member": "3 further water molecules", "note": "Associative.", "ωB97M-V": 59.9, "PBE0-D3(BJ)": 53.5, "r²SCAN-D4": 53.1, "LC-ωPBE-D3(BJ)": 62.1, "ωB97M-V in C-PCM": 62.3}, {"member": "4 further water molecules", "note": "Associative.", "ωB97M-V": 63.2, "PBE0-D3(BJ)": 58.4, "r²SCAN-D4": 49.3, "LC-ωPBE-D3(BJ)": 73.0, "ωB97M-V in C-PCM": 71.6}, {"member": "6 further water molecules", "note": "Associative.", "ωB97M-V": 57.4, "PBE0-D3(BJ)": 46.9, "r²SCAN-D4": 48.1, "LC-ωPBE-D3(BJ)": 62.0, "ωB97M-V in C-PCM": 55.7}], "agreement": {"margin": 4.0, "all methods": {"on_each_member's_sign": {"agree": 6, "disagree": 0}, "on_each_pair's_order": {"agree": 0, "disagree": 3, "too_close_to_tell": 12}}, "PBE0-D3(BJ) against ωB97M-V": {"on_each_member's_sign": {"agree": 6, "disagree": 0}, "on_each_pair's_order": {"agree": 3, "disagree": 0, "too_close_to_tell": 12}, "mean_difference": -6.88, "mean_absolute_difference_as_percent_of_the_mean_size": 11.4, "mean_absolute_difference_in_changes_between_members_as_percent_of_their_mean_size": null}, "r²SCAN-D4 against ωB97M-V": {"on_each_member's_sign": {"agree": 6, "disagree": 0}, "on_each_pair's_order": {"agree": 2, "disagree": 0, "too_close_to_tell": 13}, "mean_difference": -7.37, "mean_absolute_difference_as_percent_of_the_mean_size": 12.2, "mean_absolute_difference_in_changes_between_members_as_percent_of_their_mean_size": null}, "LC-ωPBE-D3(BJ) against ωB97M-V": {"on_each_member's_sign": {"agree": 6, "disagree": 0}, "on_each_pair's_order": {"agree": 3, "disagree": 0, "too_close_to_tell": 12}, "mean_difference": 2.55, "mean_absolute_difference_as_percent_of_the_mean_size": 4.9, "mean_absolute_difference_in_changes_between_members_as_percent_of_their_mean_size": null}, "ωB97M-V in C-PCM against ωB97M-V": {"on_each_member's_sign": {"agree": 6, "disagree": 0}, "on_each_pair's_order": {"agree": 4, "disagree": 0, "too_close_to_tell": 11}, "mean_difference": 1.97, "mean_absolute_difference_as_percent_of_the_mean_size": 4.2, "mean_absolute_difference_in_changes_between_members_as_percent_of_their_mean_size": null}}}, {"quantity": "the path's highest free energy above the separate reactants at 25 °C, in kJ/mol", "methods_and_checks": ["Each cluster is a free molecule, whose name gives the bond that breaks after a dash, or as atoms 1 and 2 of its SMILES, and one step's rate isn't a film's etch rate. The functionals' values are def2-TZVPD single points by PySCF 2.15.1, in SMD water unless another continuum is named, on B3LYP-D4's structures, which a learned potential proposed, and with B3LYP-D4's vibrations. Any CCSD(T) is Psi4 1.11's DLPNO, with MP2's correction to the basis limit and ωB97M-V's solvation. The separate reactants are the cluster alone, and the etchant with its waters, each at 1 mol/L but for water, which is pure. Every method's barrier is along the path whose top is the lowest found by ωB97M-V, though it may start from a minimum beside that path, and every method's highest free energy is on that same path, which needn't be the lowest by the other methods. These calculations missed their check against measurements. ωB97M-V's barriers are 13 kJ/mol (17%) off on average for molecules in water, and order 49 of 53 clearly different pairs rightly, but its differences are about as far off as the measured ones are large. Against films' etch rates it's 27 kJ/mol (30%) off for Si, Ge and their compounds, and 44 (54%) too low for metals' oxides. It orders only 24 of 35 clear pairs of films rightly, and wrongly makes nitride faster than silica in dilute HF, and Ge slower than Si in H₂O₂.", {"for": ["no further water molecules", "1 further water molecule"], "about": "The continuum alone hydrates a small ion too weakly, so with few waters the separate reactants lie too high, by tens of kJ/mol where there are none, and the levels above them are too low. The barrier can still be much higher, with so little water to carry a proton or hydrate the group that leaves."}], "members": [{"member": "no further water molecules", "ωB97M-V": -17.2, "PBE0-D3(BJ)": -20.1, "r²SCAN-D4": -32.4, "LC-ωPBE-D3(BJ)": -7.5, "ωB97M-V in C-PCM": -22.6}, {"member": "1 further water molecule", "ωB97M-V": 15.1, "PBE0-D3(BJ)": 13.1, "r²SCAN-D4": 1.3, "LC-ωPBE-D3(BJ)": 25.0, "ωB97M-V in C-PCM": 3.7}, {"member": "2 further water molecules", "ωB97M-V": 37.5, "PBE0-D3(BJ)": 37.1, "r²SCAN-D4": 23.9, "LC-ωPBE-D3(BJ)": 48.3, "ωB97M-V in C-PCM": 24.7}, {"member": "3 further water molecules", "ωB97M-V": 50.2, "PBE0-D3(BJ)": 47.2, "r²SCAN-D4": 34.4, "LC-ωPBE-D3(BJ)": 62.1, "ωB97M-V in C-PCM": 33.3}, {"member": "4 further water molecules", "ωB97M-V": 63.2, "PBE0-D3(BJ)": 58.4, "r²SCAN-D4": 41.0, "LC-ωPBE-D3(BJ)": 73.0, "ωB97M-V in C-PCM": 51.9}, {"member": "6 further water molecules", "ωB97M-V": 54.9, "PBE0-D3(BJ)": 44.8, "r²SCAN-D4": 34.8, "LC-ωPBE-D3(BJ)": 62.0, "ωB97M-V in C-PCM": 32.2}], "agreement": {"margin": 4.0, "all methods": {"on_each_member's_sign": {"agree": 5, "disagree": 0, "too_close_to_tell": 1}, "on_each_pair's_order": {"agree": 14, "disagree": 0, "too_close_to_tell": 1}}, "PBE0-D3(BJ) against ωB97M-V": {"on_each_member's_sign": {"agree": 6, "disagree": 0}, "on_each_pair's_order": {"agree": 14, "disagree": 0, "too_close_to_tell": 1}, "mean_difference": -3.87, "mean_absolute_difference_as_percent_of_the_mean_size": 9.7, "mean_absolute_difference_in_changes_between_members_as_percent_of_their_mean_size": 10.7}, "r²SCAN-D4 against ωB97M-V": {"on_each_member's_sign": {"agree": 5, "disagree": 0, "too_close_to_tell": 1}, "on_each_pair's_order": {"agree": 14, "disagree": 0, "too_close_to_tell": 1}, "mean_difference": -16.8, "mean_absolute_difference_as_percent_of_the_mean_size": 42.3, "mean_absolute_difference_in_changes_between_members_as_percent_of_their_mean_size": 11.7}, "LC-ωPBE-D3(BJ) against ωB97M-V": {"on_each_member's_sign": {"agree": 6, "disagree": 0}, "on_each_pair's_order": {"agree": 14, "disagree": 0, "too_close_to_tell": 1}, "mean_difference": 9.87, "mean_absolute_difference_as_percent_of_the_mean_size": 24.9, "mean_absolute_difference_in_changes_between_members_as_percent_of_their_mean_size": 5.1}, "ωB97M-V in C-PCM against ωB97M-V": {"on_each_member's_sign": {"agree": 5, "disagree": 0, "too_close_to_tell": 1}, "on_each_pair's_order": {"agree": 14, "disagree": 0, "too_close_to_tell": 1}, "mean_difference": -13.4, "mean_absolute_difference_as_percent_of_the_mean_size": 33.8, "mean_absolute_difference_in_changes_between_members_as_percent_of_their_mean_size": 19.6}}}]}